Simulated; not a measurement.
{"material": "P6₃/mmc GaS(0001) on Pn-3m SiC₂N₄(111)", "family": "junctions of semiconductors and insulators", "design": {"substrate": "SiC2N4", "film": "GaS", "fit": 1}, "method": "One abrupt interface between two stoichiometric slabs in vacuum, at 0 K, with the film strained to the substrate. Indices are on the axes of each space group's standard setting. Each crystal was relaxed beforehand in r²SCAN+rVV10 in VASP. The learned potential PET-MAD ranked its faces and endings, and with D3 chose the arrangement, and but for magnetic metals and some other magnets set the film's thinning and inner displacements and each slab's far face, which DFT holds as they are. r²SCAN+rVV10 in our DFT code (PAW, 480 eV, dipole correction) relaxed up to 6 Å on each side of the interface, and the same atoms of each slab alone, for up to three pairs of endings. The values are those of the pair with the highest work of separation less the cost of its two cuts, which is the potential's less what the bare slabs gain in DFT. That pair's bare substrate is then looked up in a table, made once beforehand, of the slabs that this library's calculations relaxed for the same cut of that face. The lowest in the same cell and on the same k-mesh is taken, unless one on another mesh, or in a smaller cell that tiles this one, is clearly lower. Any with more paired anions is passed over. The table's slab is run as it stands, in this cell and on this k-mesh, and here it's 0.50 J/m² lower than the search's own. So the work of separation, the substrate's bare levels and the dipole are that slab's. The bare film is the search's own, and may not be its lowest. The film is then joined to that slab again, as it is wherever under 0.5 J/m² of work is left. On that build the new cell ends 0.29 J/m² below the first, so it's reported, and its positions from the learned potential are that placing's. The single points of both bare slabs are then that build's too, as are the bulk runs that line the slabs up. HSE06's edges are from an earlier build, and keep the places that they have there against the middle of r²SCAN+rVV10's gap. Band edges are those of the unstrained bulk crystals in HSE06, plus any spin–orbit shift, lined up by the atoms' potentials in each slab's middle, and followed to the interface along any field there. The spin–orbit shifts of GaS are from r²SCAN in VASP.", "check_against_measurements": {"summary": "The valence offsets were compared with published measurements on 103 pairs, whatever face was measured, and the conduction offsets on 40, many of them derived from measured gaps. They were 0.91 and 0.93 eV off (root mean square). Half of the valence offsets were within 0.38 eV, but 19 missed by over 1 eV, and the worst by 3.9 eV. Sorted afterwards, those with a face that is said to be made neutral by a partly filled plane, or with a warning of a field, did no better than predicting no change, and those with a gap of over 6 eV were about 1.2 eV off. The work and the dipole are unchecked. About a fifth of the library was added after this comparison: most of its magnets, ordered alloys and semimetals, every crystal of over 24 atoms, and those with Pr, Nd or a noble gas.", "properties": {"valence offset": {"bar": "missed, with a mean error in a change of 0.92 eV, against a bar of 0.35 and 1.76 for predicting no change", "least_change_taken_as_resolved": "0.95 eV"}, "conduction offset": {"bar": "missed, with a mean error in a change of 0.70 eV, against a bar of 0.35 and 1.42 for predicting no change", "least_change_taken_as_resolved": "0.95 eV"}}}, "warnings": ["Nothing tests how far the two crystals would react in time, or whether this interface could be grown. Other faces, endings or oxygen contents can give very different values."], "caution": "Some of these results are doubtful; see the notes after them.", "substrate": {"formula": "SiC2N4", "space_group": "Pn-3m", "lattice_lengths_A": [6.639, 6.639, 6.639], "face": "(111)", "cells_in_the_ending": 1, "outer_planes_before_relaxing": "SiN, N₃ at 0.8 Å, C₄ at 1.2 Å, N₃ at 1.6 Å", "on_the_relaxed_bare_face": "each element's outermost atom lies at a depth of 0.0 Å for N, 0.4 Å for C and 0.8 Å for Si", "hse06_gap_eV": 5.56, "r2scan_rvv10_gap_without_spin_orbit_coupling_eV": 4.79, "spin_orbit_coupling_included": false, "bare_ionisation_energy_eV": null, "bare_electron_affinity_eV": null}, "film": {"formula": "GaS", "space_group": "P6_3/mmc", "lattice_lengths_A": [3.578, 3.578, 15.471], "face": "(0001)", "cells_in_the_ending": 1, "outer_planes_before_relaxing": "S, Ga at 1.1 Å", "on_the_relaxed_bare_face": "each element's outermost atom lies at a depth of 0.0 Å for S and 1.1 Å for Ga", "note": "The lattice lengths are the unstrained crystal's, and the bare levels the strained film's.", "hse06_gap_eV": 2.28, "r2scan_rvv10_gap_without_spin_orbit_coupling_eV": 1.82, "spin_orbit_coupling_included": true, "bare_ionisation_energy_eV": 6.05, "bare_electron_affinity_eV": 3.77}, "fit": "7 cells of GaS(0001) on 1 of SiC₂N₄(111), with [41-50] along [10-1], in 76.4 Å² and 154 atoms; the film is strained by −0.8% and −0.8% in the plane and +0.7% along its normal", "values": {"valence_offset_eV": null, "conduction_offset_eV": null, "work_of_separation_J_per_m2": 0.13, "shortest_distance_across_A": 3.27, "interface_dipole_eV": null, "alignment": null}, "standard_errors": {}, "definitions": {"valence_offset_eV": "The film's valence edge less the substrate's.", "conduction_offset_eV": "The film's conduction edge less the substrate's.", "work_of_separation_J_per_m2": "The energy to part the interface into two relaxed slabs, with the film still strained.", "shortest_distance_across_A": "The shortest distance between an atom of the substrate and one of the film.", "interface_dipole_eV": "How far joining raises the film's levels against the substrate's, from where a common vacuum level puts them."}, "search": ["the learned potential PET-MAD, with D3's dispersion, relaxed 32 placings, and has a work of separation of 0.44 J/m² for the first joined cell, against its own bare slabs", "SiC₂N₄ ends, before relaxing and in one cell of its face, in SiN, N₃ at 0.8 Å, C₄ at 1.2 Å, N₃ at 1.6 Å", "GaS ends, before relaxing and in one cell of its face, in S, Ga at 1.1 Å"], "other_endings": [], "bonding": "shortest distance across 3.27 Å (S–C, the film's atom first); contacts within 1.17 times their covalent radii and 0.7 Å of both atoms' shortest: none", "structure": {"cell_A": [[9.39, 0.0, 0.0], [-4.695, 8.132, 0.0], [0.0, 0.0, 53.76]], "symbols": "N Si N N N C C C C N N N Si N N Si N N N C C C C N N N Si N N Si N N N C C C C N N N Si N N Si N N N C C C C N N N Si N N Si N N N C C C C N N N Si N S Ga Ga S S Ga Ga S S Ga Ga S S Ga Ga S S Ga Ga S S Ga Ga S S Ga Ga S S Ga Ga S S Ga Ga S S Ga Ga S S Ga Ga S S Ga Ga S S Ga Ga S S Ga Ga S S Ga Ga S S Ga Ga S S Ga Ga S S Ga Ga S S Ga Ga S S Ga Ga S S Ga Ga S", "substrate_atoms": 70, "positions_from_the_learned_potential_A": [[8.86, 0.62, 6.91], [-0.16, 5.29, 8.31], [1.47, 5.18, 8.28], [-1.08, 3.93, 8.09], [-0.88, 6.76, 8.31], [9.13, 0.3, 8.03], [2.37, 4.34, 8.39], [7.15, 3.52, 8.19], [-0.58, 7.96, 8.43], [3.31, 3.6, 8.43], [6.02, 3.11, 8.22], [4.3, 0.99, 8.53], [4.57, 2.59, 9.0], [-4.64, 8.08, 9.2], [4.73, 2.71, 10.63], [-4.69, 8.13, 10.82], [-3.33, 7.33, 11.46], [3.33, 7.34, 11.47], [0.01, 1.57, 11.49], [4.69, 2.71, 11.85], [-2.35, 6.78, 11.85], [2.35, 6.78, 11.85], [-0.0, 2.71, 11.85], [-1.37, 6.21, 12.25], [1.37, 6.21, 12.25], [-0.0, 3.84, 12.25], [-0.0, 5.42, 12.81], [4.69, 2.71, 13.05], [-0.0, 5.42, 14.48], [4.69, 2.71, 14.73], [6.06, 1.92, 15.28], [3.33, 1.92, 15.28], [4.69, 4.29, 15.28], [-0.0, 5.42, 15.68], [7.04, 1.36, 15.68], [2.35, 1.36, 15.68], [4.69, 5.42, 15.68], [8.02, 0.79, 16.08], [1.37, 0.79, 16.08], [4.69, 6.55, 16.08], [0.0, 0.0, 16.64], [-0.0, 5.42, 16.89], [0.0, 0.0, 18.31], [-0.0, 5.42, 18.56], [1.37, 4.63, 19.12], [-1.37, 4.63, 19.12], [-0.0, 7.0, 19.12], [0.0, 0.0, 19.52], [2.35, 4.07, 19.52], [7.04, 4.07, 19.52], [4.69, 0.0, 19.52], [3.32, 3.55, 20.0], [6.06, 3.55, 20.0], [4.69, 1.21, 19.5], [4.69, 2.65, 20.37], [0.0, 0.09, 20.73], [4.71, 2.06, 22.0], [0.02, 0.65, 22.33], [1.4, 0.01, 23.11], [8.04, 0.02, 23.14], [0.02, 2.37, 22.4], [4.72, 0.84, 22.08], [-2.39, 7.43, 23.47], [2.44, 7.43, 23.49], [0.03, 3.58, 22.48], [-1.48, 6.72, 23.87], [1.53, 6.71, 23.89], [0.03, 4.8, 22.53], [0.03, 6.42, 23.1], [0.04, 7.76, 22.0], [6.16, 4.43, 46.85], [-1.22, 4.04, 45.76], [-1.22, 4.04, 43.32], [6.16, 4.43, 42.23], [-1.22, 4.04, 39.05], [6.16, 4.43, 37.96], [6.16, 4.43, 35.53], [-1.22, 4.04, 34.44], [6.16, 4.43, 31.26], [-1.22, 4.05, 30.17], [-1.21, 4.04, 27.73], [6.17, 4.43, 26.64], [0.13, 5.59, 46.85], [2.14, 5.21, 45.76], [2.14, 5.21, 43.32], [0.13, 5.59, 42.23], [2.14, 5.21, 39.05], [0.12, 5.59, 37.96], [0.12, 5.59, 35.53], [2.14, 5.21, 34.44], [0.12, 5.59, 31.26], [2.14, 5.21, 30.17], [2.14, 5.2, 27.73], [0.13, 5.59, 26.64], [-2.56, 7.92, 46.85], [-0.55, 7.53, 45.76], [-0.55, 7.53, 43.32], [-2.56, 7.92, 42.23], [-0.55, 7.53, 39.05], [-2.56, 7.92, 37.96], [-2.56, 7.92, 35.53], [-0.55, 7.53, 34.44], [-2.56, 7.92, 31.26], [-0.55, 7.53, 30.17], [-0.54, 7.53, 27.73], [-2.55, 7.92, 26.64], [3.48, 6.75, 46.85], [5.49, 6.37, 45.76], [5.49, 6.37, 43.32], [3.48, 6.76, 42.23], [5.49, 6.37, 39.05], [3.48, 6.75, 37.96], [3.48, 6.76, 35.53], [5.49, 6.37, 34.44], [3.48, 6.75, 31.26], [5.49, 6.37, 30.17], [5.49, 6.37, 27.73], [3.48, 6.75, 26.64], [5.49, 0.95, 46.85], [7.5, 0.56, 45.76], [7.5, 0.56, 43.32], [5.49, 0.95, 42.23], [7.5, 0.56, 39.05], [5.49, 0.95, 37.96], [5.49, 0.95, 35.53], [7.5, 0.56, 34.44], [5.49, 0.95, 31.26], [7.5, 0.56, 30.17], [7.51, 0.56, 27.73], [5.5, 0.95, 26.64], [2.81, 3.27, 46.85], [4.82, 2.88, 45.76], [4.82, 2.88, 43.32], [2.81, 3.27, 42.23], [4.82, 2.88, 39.05], [2.81, 3.27, 37.96], [2.81, 3.27, 35.53], [4.82, 2.88, 34.44], [2.81, 3.27, 31.26], [4.82, 2.88, 30.17], [4.83, 2.88, 27.73], [2.81, 3.27, 26.64], [-0.54, 2.11, 46.85], [1.47, 1.72, 45.76], [1.47, 1.72, 43.32], [-0.54, 2.11, 42.23], [1.47, 1.72, 39.05], [-0.55, 2.11, 37.96], [-0.55, 2.11, 35.53], [1.47, 1.72, 34.44], [-0.55, 2.11, 31.26], [1.46, 1.72, 30.17], [1.47, 1.72, 27.73], [-0.54, 2.11, 26.64]], "relaxed_positions_A": [[8.86, 0.62, 6.91], [-0.16, 5.29, 8.31], [1.47, 5.18, 8.28], [-1.08, 3.93, 8.09], [-0.88, 6.76, 8.31], [9.13, 0.3, 8.03], [2.37, 4.34, 8.39], [7.15, 3.52, 8.19], [-0.58, 7.96, 8.43], [3.31, 3.6, 8.43], [6.02, 3.11, 8.22], [4.3, 0.99, 8.53], [4.57, 2.59, 9.0], [-4.64, 8.08, 9.2], [4.73, 2.71, 10.63], [-4.69, 8.13, 10.82], [-3.33, 7.33, 11.46], [3.33, 7.34, 11.47], [0.01, 1.57, 11.49], [4.69, 2.71, 11.85], [-2.35, 6.78, 11.85], [2.35, 6.78, 11.85], [0.0, 2.71, 11.85], [-1.37, 6.21, 12.25], [1.37, 6.21, 12.25], [0.0, 3.84, 12.25], [0.0, 5.42, 12.81], [4.69, 2.71, 13.05], [0.0, 5.42, 14.48], [4.69, 2.71, 14.73], [6.06, 1.92, 15.28], [3.33, 1.92, 15.28], [4.69, 4.29, 15.28], [0.0, 5.42, 15.68], [7.04, 1.36, 15.68], [2.35, 1.36, 15.68], [4.69, 5.42, 15.68], [8.02, 0.79, 16.08], [1.37, 0.79, 16.08], [4.69, 6.55, 16.08], [0.0, 0.0, 16.64], [0.0, 5.42, 16.89], [0.0, 0.0, 18.31], [0.0, 5.42, 18.56], [1.37, 4.63, 19.12], [-1.37, 4.63, 19.12], [0.0, 7.0, 19.12], [0.0, 0.0, 19.52], [2.35, 4.07, 19.52], [7.04, 4.07, 19.52], [4.69, 0.0, 19.52], [3.32, 3.55, 20.0], [6.06, 3.55, 20.0], [4.69, 1.21, 19.5], [4.69, 2.65, 20.38], [-0.0, 0.09, 20.73], [4.7, 2.07, 22.01], [0.02, 0.65, 22.33], [1.4, 0.01, 23.12], [8.04, 0.04, 23.15], [0.03, 2.37, 22.4], [4.72, 0.85, 22.09], [-2.4, 7.41, 23.45], [2.45, 7.43, 23.48], [0.04, 3.58, 22.48], [-1.49, 6.68, 23.84], [1.54, 6.7, 23.87], [0.04, 4.8, 22.51], [0.03, 6.41, 23.08], [0.04, 7.77, 22.01], [6.16, 4.43, 46.84], [-1.21, 4.04, 45.75], [-1.22, 4.04, 43.31], [6.16, 4.43, 42.22], [-1.22, 4.04, 39.04], [6.16, 4.43, 37.96], [6.16, 4.43, 35.52], [-1.22, 4.04, 34.43], [6.16, 4.43, 31.25], [-1.22, 4.04, 30.17], [-1.23, 4.04, 27.73], [6.16, 4.43, 26.63], [0.13, 5.59, 46.84], [2.14, 5.21, 45.75], [2.14, 5.21, 43.31], [0.13, 5.59, 42.22], [2.14, 5.21, 39.04], [0.13, 5.59, 37.96], [0.13, 5.59, 35.52], [2.14, 5.21, 34.43], [0.12, 5.59, 31.25], [2.14, 5.2, 30.16], [2.14, 5.2, 27.73], [0.12, 5.58, 26.66], [-2.56, 7.92, 46.84], [-0.54, 7.53, 45.75], [-0.54, 7.53, 43.31], [-2.56, 7.92, 42.22], [-0.55, 7.53, 39.04], [-2.56, 7.92, 37.96], [-2.56, 7.92, 35.52], [-0.55, 7.53, 34.43], [-2.56, 7.92, 31.25], [-0.54, 7.53, 30.17], [-0.54, 7.53, 27.73], [-2.56, 7.93, 26.68], [3.48, 6.75, 46.84], [5.49, 6.37, 45.75], [5.49, 6.37, 43.31], [3.48, 6.76, 42.22], [5.49, 6.37, 39.04], [3.48, 6.76, 37.96], [3.48, 6.76, 35.52], [5.49, 6.37, 34.43], [3.48, 6.75, 31.25], [5.49, 6.37, 30.17], [5.49, 6.36, 27.74], [3.49, 6.75, 26.65], [5.49, 0.95, 46.84], [7.5, 0.56, 45.75], [7.5, 0.56, 43.31], [5.49, 0.95, 42.22], [7.5, 0.56, 39.04], [5.49, 0.95, 37.96], [5.49, 0.95, 35.52], [7.5, 0.56, 34.43], [5.49, 0.95, 31.25], [7.5, 0.56, 30.16], [7.5, 0.56, 27.72], [5.49, 0.94, 26.62], [2.81, 3.27, 46.84], [4.82, 2.88, 45.75], [4.82, 2.88, 43.31], [2.81, 3.27, 42.22], [4.82, 2.88, 39.04], [2.81, 3.27, 37.96], [2.81, 3.27, 35.52], [4.82, 2.88, 34.43], [2.81, 3.27, 31.25], [4.82, 2.88, 30.16], [4.82, 2.88, 27.72], [2.81, 3.27, 26.63], [-0.54, 2.11, 46.84], [1.47, 1.72, 45.75], [1.47, 1.72, 43.31], [-0.54, 2.11, 42.22], [1.47, 1.72, 39.04], [-0.54, 2.11, 37.96], [-0.55, 2.11, 35.52], [1.47, 1.72, 34.43], [-0.55, 2.11, 31.25], [1.46, 1.72, 30.17], [1.46, 1.74, 27.74], [-0.55, 2.11, 26.63]], "largest_force_eV_per_A": 0.03}, "notes_on_the_results": {"warnings": ["Alone, the slab of SiC₂N₄ has states deep in its gap, as a face that isn't fully reconstructed does. Its bare levels, the dipole and the work may therefore be far from a real surface's, and so may the line-up where the crystals hardly bond.", "The joined cell has rearranged, moving an atom of N in SiC₂N₄ by 3.1 Å, and another search could end elsewhere.", "Alone, the slab of SiC₂N₄ has rearranged, moving an atom of N by 3.1 Å, much as in the joined cell. Its bare levels are that slab's, and the work is measured against it.", "The comparison with measurements had each search's own bare slabs and joined cell, so it doesn't test a work that is found this way."], "why_null": "Values of bare_ionisation_energy_eV, bare_electron_affinity_eV, valence_offset_eV, conduction_offset_eV, interface_dipole_eV and alignment that aren't known to be sound are left out."}, "run_times": ["structure search with the learned potential PET-MAD and D3 (154 atoms): 881 s on 16 vCPUs (AMD EPYC).", "r²SCAN+rVV10 potentials and edges of a bulk crystal in our DFT code, 2 runs (8 to 14 atoms): 5 s each on 16 vCPUs (AMD EPYC).", "HSE06 band edges of a bulk crystal in our DFT code, 2 runs (8 to 14 atoms): 5 to 7 s each on 16 vCPUs (AMD EPYC).", "r²SCAN+rVV10 relaxation of a slab in our DFT code, 3 runs (70 to 154 atoms): 40 to 1,057 s each on 16 vCPUs (AMD EPYC).", "r²SCAN+rVV10 single point of a slab in our DFT code, 3 runs (70 to 154 atoms): 51 to 277 s each on 16 vCPUs (AMD EPYC, Intel Xeon).", "r²SCAN+rVV10 single point of the table's slab in our DFT code (70 atoms): 31 s on 16 vCPUs (AMD EPYC).", "r²SCAN+rVV10 single point of a slab in our DFT code, 2 runs (154 atoms): 114 to 511 s each on 32 vCPUs (AMD EPYC, Intel Xeon).", "r²SCAN+rVV10 single point of a slab in our DFT code (70 atoms): 73 s on 8 vCPUs (Intel Xeon).", "r²SCAN+rVV10 single point of a slab in our DFT code (84 atoms): 186 s on 16 vCPUs (Intel Xeon).", "potentials and band edges of a bulk crystal in our DFT code, in r²SCAN+rVV10, 2 runs (8 to 14 atoms): 4 to 5 s each on 16 vCPUs (AMD EPYC).", "search of a film's placings with the learned potential PET-MAD and D3 (154 atoms): 99 s on 16 vCPUs (Intel Xeon).", "r²SCAN+rVV10 relaxation of a slab in our DFT code (154 atoms): 283 s on 16 vCPUs (Intel Xeon).", "HSE06 band edges of SiC₂N₄, at listed points and over the zone, in our DFT code (14 atoms): 13 s on 16 vCPUs (AMD EPYC).", "HSE06 band edges of GaS, at listed points and over the zone, in our DFT code (8 atoms): 11 s on 16 vCPUs (AMD EPYC)."]}